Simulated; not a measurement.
{"series": "Core-level shifts of the host's atoms around a guest on a site of La next to Si on a site of La in hexagonal La₂O₃", "what_changes": "the guest and the charge, and with them at times the shape or the kind of site", "about": "These values are gathered from the members' own records, and the series may have further members that aren't given here. A pair of members is compared in the methods that have both. The methods disagree on it if two put it in opposite orders, each by more than any stated margin, and it's otherwise too close to tell if one is within that margin. Signs are counted likewise. A percentage is null where the mean size is within the margin. Agreement between methods doesn't show that they're right.", "quantities": [{"quantity": "the O 1s shift of any O that is bonded to H, or else of the defect's own O, or else of the one whose bonds it changes most, or if our count of bonds finds none, of the one within 5.5 Å that has the largest initial-state shift, against its own site in the perfect crystal (or, if it's on none, the mean of the sites), in eV", "methods_and_checks": ["Each is a ΔSCF shift in VASP, with a whole core hole, on r²SCAN's structure in a cell of 120 sites, and is positive for a higher binding energy. A small v is a vacancy. This method missed its lab check: r²SCAN's shifts of hosts' atoms were a mean 56% off those measured for the same bonds at surfaces, at interfaces and in films, mostly too large at charged defects and too small at neutral ones, and its shifts of guests were 89% off. That of Si–H in silicon had the wrong sign, and no metal's line was checked."], "members": [{"member": "Al_La–Si_La(-1)", "note": "The O is on or near a site of its own, 1.7 Å from the nearest part of the defect, and has 1 Si at 1.72 Å and 3 La at 2.54 to 2.80 Å. Another O's initial-state shift in r²SCAN is the other way, -0.46 eV against this one's +0.37.", "r²SCAN": 0.62, "HSE06": 0.6, "PBEsol": 0.53}, {"member": "Ge_La–Si_La(0)", "note": "The O is on or near a site of its own, 1.6 Å from the nearest part of the defect, and has 1 Si at 1.64 Å and 3 La at 2.53 to 3.26 Å. Another O's initial-state shift in r²SCAN is the other way, -0.40 eV against this one's +0.16.", "r²SCAN": 0.8, "HSE06": 0.81, "PBEsol": 0.69}, {"member": "Hf_La–Si_La(+2)", "note": "The O is on or near a site of its own, 1.7 Å from the nearest part of the defect, and has 1 Si at 1.68 Å, 1 Hf at 2.17 Å and 2 La at 2.55 Å.", "r²SCAN": 1.68, "HSE06": 1.73, "PBEsol": 1.54}, {"member": "Si_La–Si_La(0)", "note": "The O is on or near a site of its own, 1.6 Å from the nearest part of the defect, and has 1 Si at 1.64 Å and 3 La at 2.51 to 3.27 Å. Another O's initial-state shift in r²SCAN is the other way, -0.42 eV against this one's +0.14.", "r²SCAN": 0.8, "HSE06": 0.79, "PBEsol": 0.69}], "agreement": {"margin": 0.1, "all methods": {"on_each_member's_sign": {"agree": 4, "disagree": 0}, "on_each_pair's_order": {"agree": 5, "disagree": 0, "too_close_to_tell": 1}}, "HSE06 against r²SCAN": {"on_each_member's_sign": {"agree": 4, "disagree": 0}, "on_each_pair's_order": {"agree": 5, "disagree": 0, "too_close_to_tell": 1}, "mean_difference": 0.0075, "mean_absolute_difference_as_percent_of_the_mean_size": 2.3, "mean_absolute_difference_in_changes_between_members_as_percent_of_their_mean_size": 7.2}, "PBEsol against r²SCAN": {"on_each_member's_sign": {"agree": 4, "disagree": 0}, "on_each_pair's_order": {"agree": 5, "disagree": 0, "too_close_to_tell": 1}, "mean_difference": -0.113, "mean_absolute_difference_as_percent_of_the_mean_size": 11.5, "mean_absolute_difference_in_changes_between_members_as_percent_of_their_mean_size": 4.7}}}]}